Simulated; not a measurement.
{"material": "amorphous Si₁₈Ga₇Se₅₆.₂Te₁₈.₈", "family": "chalcogenide glasses", "design": {"Ge": 0, "As": 0, "Sb": 0, "Si": 18, "Ga": 7, "chalcogens": {"Se": 75, "Te": 25}}, "nominal_atomic_percent": {"Si": 18, "Ga": 7, "Se": 56.25, "Te": 18.75}, "method": "One small cell of this glass, which a learned potential quenched from the melt. r²SCAN-D3 in the DFT code relaxed the atoms without spin, in a cell whose volume the potential had set, and HSE06 was run on the result. A gap lies between a cell's highest filled and lowest empty levels at Γ. The gap without tail states leaves about four orbitals per hundred atoms out of each band. The formation energy is from the elements' crystals, with no correction. The quench is many orders of magnitude faster than any real melt's, and the glass has no hydrogen or pores, so a deposited film may be denser or lighter. This composition may crystallise or unmix when it is really melted. In tests r²SCAN-D3 lowered the potential's resting cells by 20 to 75 meV/atom, so the potential's structures are approximate.", "check_against_measurements": "None of these values has been checked against measurements.", "atoms_in_the_cell": {"Ga": 6, "Se": 45, "Si": 14, "Te": 15}, "shows_crystalline_order": false, "formation_energy_ev_per_atom": -0.282, "r2scan_gap_ev": 0.57, "r2scan_gap_without_tail_states_ev": 1.713, "hse06_gap_ev": 0.88, "hse06_gap_without_tail_states_ev": 2.196, "relaxation": {"converged": true, "steps": 28, "energy_change_ev": -1.568, "largest_force_left_ev_per_angstrom": 0.028}, "structure_from_the_learned_potential": {"cubic_cell_side_angstrom": 13.786, "positions_angstrom": {"Ga": [[5.941, 6.91, 3.623], [1.252, 10.251, 7.023], [7.793, 4.463, 3.998], [7.097, 0.504, 3.888], [0.364, 11.026, 3.995], [5.103, 13.446, 0.6]], "Se": [[11.936, 2.766, 11.239], [13.59, 8.589, 12.849], [4.962, 0.3, 12.061], [10.779, 7.142, 7.313], [10.324, 2.389, 8.021], [2.843, 4.382, 7.592], [9.291, 4.74, 2.138], [1.711, 9.947, 2.285], [6.351, 11.404, 0.828], [5.758, 4.645, 2.481], [7.705, 9.236, 8.028], [11.745, 2.488, 4.763], [10.994, 12.974, 10.24], [8.795, 12.659, 3.425], [0.41, 11.584, 8.828], [11.286, 6.167, 10.957], [3.921, 3.913, 13.519], [7.454, 6.362, 5.383], [0.883, 5.299, 12.01], [0.228, 1.433, 7.675], [3.746, 7.705, 3.933], [9.814, 12.725, 13.709], [4.471, 5.409, 10.423], [7.164, 7.899, 1.804], [3.068, 8.791, 7.506], [13.383, 9.403, 5.54], [1.721, 12.402, 5.621], [5.242, 13.208, 5.038], [4.986, 5.012, 6.634], [1.001, 6.62, 2.395], [5.328, 1.691, 8.058], [5.087, 11.885, 8.548], [3.076, 13.567, 1.884], [0.329, 7.518, 9.002], [7.643, 2.443, 5.364], [7.695, 11.288, 11.068], [8.23, 12.972, 7.429], [9.843, 8.367, 13.552], [11.255, 9.609, 10.239], [12.582, 5.912, 2.145], [11.643, 12.905, 6.455], [6.911, 1.175, 1.467], [2.312, 2.443, 10.222], [8.359, 1.344, 11.05], [7.353, 5.396, 12.786]], "Si": [[6.0, 13.46, 7.202], [11.825, 7.622, 9.29], [5.442, 2.85, 6.097], [0.046, 13.019, 7.128], [7.992, 12.872, 1.314], [11.927, 1.366, 6.747], [2.852, 4.232, 11.524], [9.095, 13.034, 11.533], [7.302, 11.378, 8.789], [7.441, 5.71, 1.253], [11.494, 8.19, 12.011], [5.087, 5.675, 12.606], [10.469, 1.412, 10.101], [1.002, 7.465, 11.221]], "Te": [[4.535, 9.481, 5.548], [4.324, 7.919, 13.531], [2.242, 4.463, 3.554], [12.887, 1.071, 12.936], [11.092, 9.669, 1.644], [1.941, 11.75, 0.495], [11.21, 7.65, 3.473], [9.877, 9.476, 6.706], [3.784, 2.033, 4.387], [0.086, 2.803, 1.013], [3.169, 8.757, 11.162], [2.456, 0.409, 11.82], [13.668, 1.255, 3.455], [1.104, 5.158, 5.935], [12.481, 12.58, 2.719]]}}, "structure_relaxed_by_dft": {"cubic_cell_side_angstrom": 13.786, "positions_angstrom": {"Ga": [[6.11, 6.929, 3.493], [1.247, 10.43, 6.966], [7.832, 4.429, 3.998], [7.054, 0.545, 3.934], [0.111, 11.362, 4.014], [4.937, 13.482, 0.559]], "Se": [[12.042, 2.492, 11.606], [0.041, 8.581, 12.674], [5.179, 0.446, 12.083], [10.78, 7.196, 7.246], [10.338, 2.537, 8.446], [2.843, 4.456, 7.63], [9.365, 4.235, 2.187], [1.409, 10.276, 2.298], [6.036, 11.382, 0.938], [5.822, 4.575, 2.536], [7.586, 9.439, 7.515], [11.245, 2.622, 5.144], [10.969, 12.948, 10.477], [8.561, 12.54, 3.581], [0.685, 11.778, 8.928], [11.397, 6.208, 10.899], [3.895, 3.881, 13.688], [7.534, 6.349, 5.356], [0.996, 5.253, 11.676], [0.238, 1.672, 7.633], [3.96, 7.878, 3.49], [9.554, 12.587, 0.031], [4.721, 4.912, 10.464], [7.449, 7.602, 1.591], [3.177, 9.042, 7.164], [13.229, 9.652, 5.579], [1.595, 12.587, 5.591], [5.098, 13.471, 5.122], [4.999, 5.194, 6.641], [1.225, 6.041, 2.164], [5.251, 1.85, 8.19], [5.05, 11.899, 8.521], [2.847, 0.078, 1.584], [0.41, 7.679, 8.839], [7.569, 2.477, 5.436], [7.751, 11.125, 10.912], [8.141, 13.221, 7.556], [10.077, 8.652, 13.44], [11.283, 9.606, 10.082], [12.734, 5.683, 1.764], [11.665, 13.042, 6.787], [6.798, 1.126, 1.569], [1.816, 2.293, 10.813], [8.306, 1.291, 11.237], [7.487, 4.815, 12.844]], "Si": [[5.9, 13.625, 7.362], [11.898, 7.641, 9.187], [5.362, 2.996, 6.204], [0.114, 13.195, 7.287], [7.752, 12.748, 1.452], [11.824, 1.512, 7.042], [2.956, 4.063, 11.631], [8.965, 12.922, 11.602], [7.303, 11.378, 8.66], [7.614, 5.372, 1.253], [11.689, 8.257, 11.896], [5.289, 5.398, 12.617], [10.46, 1.383, 10.44], [1.204, 7.451, 11.02]], "Te": [[4.376, 9.798, 5.067], [4.73, 7.83, 13.183], [1.56, 4.185, 3.942], [12.84, 0.647, 13.29], [11.58, 9.507, 1.53], [1.663, 11.952, 0.413], [11.467, 7.367, 3.183], [10.068, 9.556, 6.654], [3.678, 1.991, 4.594], [0.291, 2.475, 0.926], [3.468, 8.503, 10.815], [2.927, 13.753, 11.162], [13.118, 1.533, 3.635], [1.14, 5.658, 6.261], [12.124, 12.924, 2.82]]}}, "run_times": ["a learned potential's quench at 0.5 K/ps in LAMMPS, 4 melts to a run, 4 runs (400 atoms): 4,539 to 4,726 s each on 4 vCPUs (AMD EPYC, Intel Xeon).", "a learned potential's quench of 6 small cells in LAMMPS (80 atoms): 264 s on 4 vCPUs (AMD EPYC).", "r²SCAN-D3 relaxation, 6 runs (77 to 82 atoms): 179 to 562 s each on 16 vCPUs (AMD EPYC, Intel Xeon).", "r²SCAN-D3 single point, 6 runs (77 to 82 atoms): 9 to 19 s each on 16 vCPUs (AMD EPYC, Intel Xeon).", "HSE06 single point, 6 runs (77 to 82 atoms): 26 to 47 s each on 16 vCPUs (AMD EPYC, Intel Xeon)."]}